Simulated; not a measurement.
{"material": "amorphous Si₇₈Al₁₁Ta₁₁ oxide", "family": "silicate, aluminate and oxynitride glasses", "design": {"Al": 11, "Mg": 0, "Sr": 0, "La": 0, "Y": 0, "Sc": 0, "Ta": 11, "Ti": 0, "nitrogen": 0}, "nominal_atomic_percent": {"Si": 26.0, "Al": 3.67, "Ta": 3.67, "O": 66.67}, "method": "One small cell of this glass, which a learned potential quenched from the melt. r²SCAN in the DFT code relaxed the atoms without spin, in a cell whose volume the potential had set, and HSE06 was run on the result. A gap lies between a cell's highest filled and lowest empty levels at Γ, so tail and defect states count. The formation energy is from the elements' crystals and O₂ and N₂ molecules, with no correction. The quench is many orders of magnitude faster than any real melt's, and the glass has no hydrogen or pores, so a deposited film may be denser or lighter. This composition may crystallise or unmix when it is really melted.", "check_against_measurements": "None of these values has been checked against measurements.", "atoms_in_the_cell": {"Al": 3, "O": 54, "Si": 21, "Ta": 3}, "shows_crystalline_order": false, "formation_energy_ev_per_atom": -2.935, "r2scan_gap_ev": 4.785, "hse06_gap_ev": 6.013, "relaxation": {"converged": true, "steps": 6, "energy_change_ev": -0.116, "largest_force_left_ev_per_angstrom": 0.045}, "structure_from_the_learned_potential": {"cubic_cell_side_angstrom": 10.772, "positions_angstrom": {"Al": [[2.436, 7.842, 0.226], [8.059, 8.04, 10.082], [0.562, 6.702, 6.57]], "O": [[2.151, 6.035, 6.475], [0.002, 2.055, 2.425], [7.691, 5.686, 7.185], [0.182, 8.093, 7.543], [10.33, 9.543, 5.454], [1.394, 3.586, 6.295], [6.872, 7.347, 0.423], [2.012, 4.661, 2.193], [4.001, 3.975, 6.314], [0.812, 0.714, 0.366], [9.146, 8.899, 0.408], [5.805, 4.019, 4.341], [2.536, 4.397, 8.503], [6.876, 9.532, 2.035], [8.633, 1.636, 8.829], [0.212, 2.603, 9.389], [8.589, 3.344, 2.9], [2.295, 2.741, 0.298], [5.06, 8.791, 3.393], [9.047, 2.688, 0.449], [8.019, 5.594, 3.817], [7.217, 9.27, 9.172], [9.835, 2.592, 6.745], [1.894, 9.894, 7.018], [8.174, 7.998, 5.939], [4.537, 9.528, 8.833], [8.935, 6.844, 9.166], [8.927, 8.493, 3.481], [6.592, 0.011, 4.463], [10.502, 6.981, 5.063], [5.909, 2.057, 6.085], [2.363, 0.915, 2.62], [8.851, 4.21, 9.112], [1.996, 9.327, 10.159], [5.694, 6.107, 2.685], [8.193, 0.717, 6.327], [4.051, 8.003, 0.9], [0.957, 5.108, 10.652], [10.364, 0.062, 7.692], [6.088, 6.446, 5.266], [3.606, 4.865, 0.103], [0.075, 10.192, 2.446], [10.246, 5.355, 2.252], [8.495, 0.769, 2.128], [10.16, 4.293, 4.74], [2.573, 6.869, 9.551], [4.078, 2.978, 2.061], [1.331, 7.172, 1.403], [5.994, 7.771, 7.443], [2.433, 1.107, 9.066], [10.282, 5.251, 7.224], [3.907, 2.098, 4.461], [5.971, 10.371, 6.994], [4.956, 0.576, 2.523]], "Si": [[3.795, 1.626, 2.924], [0.881, 0.75, 1.997], [6.013, 9.238, 8.141], [6.402, 5.483, 4.012], [9.212, 2.211, 1.969], [5.859, 10.179, 3.178], [9.486, 8.21, 4.976], [9.383, 2.806, 9.672], [0.885, 5.638, 1.468], [9.265, 1.219, 7.392], [4.902, 3.074, 5.31], [10.599, 3.872, 6.209], [6.643, 0.616, 5.963], [9.311, 4.705, 3.425], [1.41, 1.826, 10.126], [2.401, 5.317, 9.818], [0.268, 9.574, 6.918], [3.029, 3.836, 1.216], [8.912, 5.553, 8.255], [2.59, 4.542, 6.879], [7.007, 6.986, 6.459]], "Ta": [[9.029, 9.696, 2.035], [2.758, 10.067, 8.703], [5.642, 7.765, 1.761]]}}, "structure_relaxed_by_dft": {"cubic_cell_side_angstrom": 10.772, "positions_angstrom": {"Al": [[2.42, 7.824, 0.237], [8.059, 8.095, 10.059], [0.562, 6.691, 6.571]], "O": [[2.146, 6.015, 6.493], [0.022, 2.055, 2.408], [7.701, 5.703, 7.15], [0.167, 8.082, 7.535], [10.35, 9.545, 5.455], [1.381, 3.551, 6.34], [6.839, 7.465, 0.396], [1.996, 4.624, 2.212], [3.984, 3.96, 6.319], [0.832, 0.716, 0.35], [9.16, 8.943, 0.394], [5.774, 4.03, 4.339], [2.553, 4.387, 8.525], [6.912, 9.528, 2.062], [8.639, 1.624, 8.86], [0.218, 2.608, 9.379], [8.6, 3.313, 2.915], [2.3, 2.753, 0.297], [5.055, 8.803, 3.372], [9.087, 2.734, 0.447], [8.01, 5.565, 3.814], [7.255, 9.319, 9.091], [9.792, 2.574, 6.755], [1.895, 9.865, 7.081], [8.178, 8.012, 5.902], [4.544, 9.482, 8.853], [8.91, 6.854, 9.162], [8.988, 8.468, 3.456], [6.582, 0.02, 4.477], [10.513, 6.973, 5.063], [5.922, 2.087, 6.086], [2.383, 0.922, 2.601], [8.832, 4.213, 9.098], [1.987, 9.323, 10.145], [5.695, 6.097, 2.662], [8.157, 0.665, 6.387], [4.041, 7.999, 0.899], [0.962, 5.093, 10.671], [10.363, 0.055, 7.696], [6.081, 6.465, 5.237], [3.594, 4.909, 0.143], [0.086, 10.199, 2.406], [10.242, 5.337, 2.275], [8.523, 0.771, 2.085], [10.152, 4.272, 4.762], [2.542, 6.871, 9.547], [4.092, 2.983, 2.06], [1.332, 7.147, 1.423], [6.011, 7.781, 7.42], [2.449, 1.111, 9.065], [10.284, 5.248, 7.238], [3.92, 2.078, 4.458], [5.873, 10.395, 6.982], [4.967, 0.571, 2.513]], "Si": [[3.817, 1.628, 2.908], [0.903, 0.757, 1.979], [6.007, 9.244, 8.116], [6.389, 5.485, 3.998], [9.238, 2.21, 1.956], [5.865, 10.179, 3.18], [9.51, 8.211, 4.969], [9.391, 2.817, 9.662], [0.881, 5.608, 1.488], [9.244, 1.197, 7.423], [4.89, 3.074, 5.309], [10.582, 3.852, 6.24], [6.611, 0.624, 5.975], [9.31, 4.677, 3.439], [1.425, 1.84, 10.124], [2.4, 5.319, 9.835], [0.265, 9.562, 6.929], [3.031, 3.848, 1.227], [8.891, 5.567, 8.246], [2.575, 4.524, 6.9], [7.015, 7.002, 6.428]], "Ta": [[9.036, 9.698, 2.034], [2.784, 10.074, 8.726], [5.621, 7.765, 1.767]]}}, "run_times": ["a learned potential's quench at 7 K/ps in LAMMPS, 4 melts to a run, 4 runs (399 to 402 atoms): 3,677 to 4,582 s each on 4 vCPUs (AMD EPYC).", "a learned potential's quench of 6 small cells in LAMMPS (81 atoms): 271 s on 4 vCPUs (AMD EPYC).", "r²SCAN relaxation, 6 runs (81 atoms): 36 to 46 s each on 16 vCPUs (AMD EPYC).", "r²SCAN single point, 6 runs (81 atoms): 7 to 12 s each on 16 vCPUs (AMD EPYC).", "HSE06 single point, 6 runs (81 atoms): 13 to 24 s each on 16 vCPUs (AMD EPYC, Intel Xeon)."]}